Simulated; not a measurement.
{"material": "F-43m InAs(111)A on Pnma MgB₄(100)", "family": "junctions of semiconductors and insulators", "design": {"substrate": "MgB4", "film": "InAs", "fit": 1}, "method": "One abrupt interface between two stoichiometric slabs in vacuum, at 0 K, with the film strained to the substrate. Indices are on the axes of each space group's standard setting. Each crystal was relaxed beforehand in r²SCAN+rVV10 in VASP. The learned potential PET-MAD ranked its faces and endings, and with D3 chose the arrangement, and but for magnetic metals and some other magnets set the film's thinning and inner displacements and each slab's far face, which DFT holds as they are. r²SCAN+rVV10 in our DFT code (PAW, 480 eV, dipole correction) relaxed up to 6 Å on each side of the interface, and the same atoms of each slab alone, for up to three pairs of endings. The values are those of the pair with the highest work of separation less the cost of its two cuts, which is the potential's less what the bare slabs gain in DFT. Band edges are those of the unstrained bulk crystals in HSE06, plus any spin–orbit shift, lined up by the atoms' potentials in each slab's middle, and followed to the interface along any field there. The spin–orbit shifts of InAs are HSE06's own, on that build. They're how far the whole zone's edges move, against the mean potential, when the coupling is turned on. A bare slab's levels follow its field only until a band edge reaches the Fermi level, but the dipole follows it all the way, as the joined cell's levels do.", "check_against_measurements": {"summary": "The valence offsets were compared with published measurements on 103 pairs, whatever face was measured, and the conduction offsets on 40, many of them derived from measured gaps. They were 0.91 and 0.93 eV off (root mean square). Half of the valence offsets were within 0.38 eV, but 19 missed by over 1 eV, and the worst by 3.9 eV. Sorted afterwards, those with a face that is said to be made neutral by a partly filled plane, or with a warning of a field, did no better than predicting no change, and those with a gap of over 6 eV were about 1.2 eV off. The work and the dipole are unchecked. About a fifth of the library was added after this comparison: most of its magnets, ordered alloys and semimetals, every crystal of over 24 atoms, and those with Pr, Nd or a noble gas.", "properties": {"valence offset": {"bar": "missed, with a mean error in a change of 0.92 eV, against a bar of 0.35 and 1.76 for predicting no change", "least_change_taken_as_resolved": "0.95 eV"}, "conduction offset": {"bar": "missed, with a mean error in a change of 0.70 eV, against a bar of 0.35 and 1.42 for predicting no change", "least_change_taken_as_resolved": "0.95 eV"}}}, "known_limit": "Our DFT code often warns that a k-mesh, which is shifted off Γ, lacks the crystal's symmetry. For 107 bulk crystals with that warning, the HSE06 gaps were within 0.1 eV of VASP's. Its effect on the slabs is untested.", "warnings": ["Nothing tests how far the two crystals would react in time, or whether this interface could be grown. Other faces, endings or oxygen contents can give very different values."], "caution": "Some of these results are doubtful; see the notes after them.", "substrate": {"formula": "MgB4", "space_group": "Pnma", "lattice_lengths_A": [5.467, 4.377, 7.393], "face": "(100)", "cells_in_the_ending": 1, "outer_planes_before_relaxing": "MgB, B₂ at 0.5 Å, B at 1.0 Å, B at 1.3 Å", "on_the_relaxed_bare_face": "each element's outermost atom lies at a depth of 0.0 Å for B and 0.1 Å for Mg", "hse06_gap_eV": 0.66, "r2scan_rvv10_gap_without_spin_orbit_coupling_eV": 0.44, "spin_orbit_coupling_included": false, "bare_ionisation_energy_eV": null, "bare_electron_affinity_eV": null}, "film": {"formula": "InAs", "space_group": "F-43m", "lattice_lengths_A": [6.088, 6.088, 6.088], "face": "(111)A", "cells_in_the_ending": 4, "outer_planes_before_relaxing": "In₃, As₄ at 0.9 Å", "on_the_relaxed_bare_face": "each element's outermost atom lies at a depth of 0.0 Å for In and 0.1 Å for As", "note": "The lattice lengths are the unstrained crystal's, and the bare levels the strained film's.", "hse06_gap_eV": 0.27, "r2scan_rvv10_gap_without_spin_orbit_coupling_eV": 0.12, "spin_orbit_coupling_included": true, "bare_ionisation_energy_eV": 4.48, "bare_electron_affinity_eV": 4.21}, "fit": "4 cells of InAs(111)A on 2 of MgB₄(100), with [10-1] along [011], in 64.7 Å² and 216 atoms; the film is strained by +1.7% and −0.8% in the plane and −0.2% along its normal", "values": {"valence_offset_eV": -1.08, "conduction_offset_eV": -1.46, "work_of_separation_J_per_m2": 0.82, "shortest_distance_across_A": 2.64, "interface_dipole_eV": 0.43, "alignment": "a broken gap (type III), with the lower conduction edge in InAs and the higher valence edge in MgB₄"}, "standard_errors": {"valence_offset_eV": 0.2, "conduction_offset_eV": 0.2, "interface_dipole_eV": 0.2}, "definitions": {"valence_offset_eV": "The film's valence edge less the substrate's.", "conduction_offset_eV": "The film's conduction edge less the substrate's.", "work_of_separation_J_per_m2": "The energy to part the interface into two relaxed slabs, with the film still strained.", "shortest_distance_across_A": "The shortest distance between an atom of the substrate and one of the film.", "interface_dipole_eV": "How far joining raises the film's levels against the substrate's, from where a common vacuum level puts them.", "standard_errors": "Rough allowances for tied endings, a field in a slab, charge in r²SCAN's bands or a semimetal's gap on the k-mesh. They aren't statistical, and leave out the method's own error."}, "search": ["the learned potential PET-MAD, with D3's dispersion, relaxed 32 placings of 2 pairs of endings, and has a work of separation of 0.86 J/m² for this one", "MgB₄ ends, before relaxing and in one cell of its face, in MgB, B₂ at 0.5 Å, B at 1.0 Å, B at 1.3 Å", "InAs(111)A is made neutral by a partly filled outer plane, and ends, before relaxing and in 4 cells of its face, in In₃, As₄ at 0.9 Å"], "other_endings": ["in the same DFT with InAs ending in As, In₄ at 2.6 Å, which ranks 0.12 J/m² behind: valence offset −1.23 eV, conduction offset −1.61 eV, dipole +0.98 eV and work of separation 0.77 J/m², with a bare ionisation energy of 5.20 eV for InAs and As–B nearest across (its joined cell's furthest atom, of Mg, moved 1.62 Å; less sure, for a field in a slab, charge in r²SCAN's own bands, states deep in a bare slab's gap, a rearranged joined cell and a rearranged bare slab)"], "bonding": "shortest distance across 2.64 Å (As–Mg, the film's atom first); contacts within 1.17 times their covalent radii and 0.7 Å of both atoms' shortest: As–Mg 4.6 per nm² at 2.64–2.87 Å", "structure": {"cell_A": [[4.377, 7.393, 0.0], [-4.377, 7.393, 0.0], [0.0, 0.0, 60.48]], "symbols": "Mg B B B B B B B B Mg Mg B B B B B B B B Mg Mg B B B B B B B B Mg Mg B B B B B B B B Mg Mg B B B B B B B B Mg Mg B B B B B B B B Mg Mg B B B B B B B B Mg Mg B B B B B B B B Mg Mg B B B B B B B B Mg Mg B B B B B B B B Mg Mg B B B B B B B B Mg Mg B B B B B B B B Mg Mg B B B B B B B B Mg Mg B B B B B B B B Mg Mg B B B B B B B B Mg Mg B B B B B B B B Mg In As As As As In In In In As As As As In In In In As As As As In In In In As As As As In In In In As As As As In In In In As As As As In In In In As As As As In In In", "substrate_atoms": 160, "positions_from_the_learned_potential_A": [[1.1, 6.39, 7.42], [1.09, 2.84, 7.42], [0.28, 4.25, 7.45], [1.9, 4.25, 7.45], [-3.28, 8.63, 7.91], [-1.1, 12.44, 7.88], [-0.26, 7.94, 8.67], [-1.93, 7.94, 8.67], [3.28, 6.38, 8.96], [-1.1, 10.11, 8.64], [1.1, 4.65, 9.72], [-3.28, 8.48, 9.74], [0.25, 6.91, 10.04], [1.93, 6.91, 10.04], [1.09, 2.53, 10.6], [3.28, 6.22, 10.82], [-0.26, 10.62, 11.33], [-1.93, 10.62, 11.33], [-1.09, 12.18, 11.79], [-1.09, 8.42, 11.83], [1.09, 6.37, 12.32], [1.09, 2.6, 12.36], [0.25, 4.16, 12.8], [1.93, 4.16, 12.8], [-3.28, 8.52, 13.28], [-1.09, 12.22, 13.6], [-0.25, 7.86, 14.08], [-1.93, 7.86, 14.08], [3.28, 6.3, 14.52], [-1.09, 10.06, 14.56], [1.09, 4.72, 15.05], [-3.28, 8.49, 15.09], [0.25, 6.93, 15.54], [1.93, 6.93, 15.54], [1.09, 2.57, 16.01], [3.28, 6.27, 16.33], [-0.25, 10.63, 16.81], [-1.93, 10.63, 16.81], [-1.09, 12.18, 17.25], [-1.09, 8.42, 17.3], [1.09, 6.37, 17.78], [1.09, 2.6, 17.83], [0.25, 4.16, 18.27], [1.93, 4.16, 18.27], [-3.28, 8.52, 18.75], [-1.09, 12.22, 19.07], [-0.25, 7.86, 19.54], [-1.93, 7.86, 19.54], [3.28, 6.3, 19.99], [-1.09, 10.06, 20.03], [1.09, 4.72, 20.52], [-3.28, 8.49, 20.56], [0.25, 6.93, 21.0], [1.93, 6.93, 21.0], [1.09, 2.57, 21.48], [3.28, 6.27, 21.8], [-0.25, 10.63, 22.28], [-1.93, 10.63, 22.28], [-1.09, 12.18, 22.72], [-1.09, 8.42, 22.76], [1.1, 6.39, 23.35], [1.09, 2.62, 23.32], [0.26, 4.18, 23.75], [1.93, 4.18, 23.75], [-3.28, 8.56, 24.27], [-1.1, 12.26, 24.49], [-0.25, 7.88, 25.06], [-1.93, 7.87, 25.03], [3.27, 6.32, 25.39], [-1.1, 10.1, 25.35], [1.1, 4.72, 26.34], [-3.28, 8.42, 26.11], [0.26, 6.91, 26.47], [1.93, 6.91, 26.48], [1.1, 2.44, 27.1], [3.29, 6.21, 27.22], [-0.3, 10.59, 27.59], [-1.91, 10.61, 27.54], [-1.09, 12.0, 27.66], [-1.28, 8.43, 27.95], [-3.28, 6.39, 7.42], [1.09, 10.24, 7.42], [0.28, 11.64, 7.45], [-2.47, 4.25, 7.45], [1.09, 8.63, 7.91], [-1.1, 5.04, 7.88], [-0.26, 0.55, 8.67], [2.45, 7.94, 8.67], [-1.1, 6.38, 8.96], [-1.1, 2.72, 8.64], [1.1, 12.04, 9.72], [1.09, 8.48, 9.74], [0.25, 14.3, 10.04], [-2.44, 6.91, 10.04], [1.09, 9.92, 10.6], [-1.1, 6.22, 10.82], [-0.26, 3.22, 11.33], [2.45, 10.62, 11.33], [-1.09, 4.79, 11.79], [3.28, 8.42, 11.83], [-3.28, 6.37, 12.32], [1.09, 10.0, 12.36], [0.25, 11.55, 12.8], [-2.44, 4.16, 12.8], [1.09, 8.52, 13.28], [-1.09, 4.82, 13.6], [-0.25, 0.46, 14.08], [2.44, 7.86, 14.08], [-1.09, 6.3, 14.52], [-1.09, 2.67, 14.56], [1.09, 12.12, 15.05], [1.09, 8.49, 15.09], [0.25, 14.32, 15.54], [-2.44, 6.93, 15.54], [1.09, 9.96, 16.01], [-1.09, 6.27, 16.33], [-0.25, 3.23, 16.81], [2.44, 10.63, 16.81], [-1.09, 4.79, 17.25], [3.28, 8.42, 17.3], [-3.28, 6.37, 17.78], [1.09, 10.0, 17.83], [0.25, 11.55, 18.27], [-2.44, 4.16, 18.27], [1.09, 8.52, 18.75], [-1.09, 4.82, 19.07], [-0.25, 0.46, 19.54], [2.44, 7.86, 19.54], [-1.09, 6.3, 19.99], [-1.09, 2.67, 20.03], [1.09, 12.12, 20.52], [1.09, 8.49, 20.56], [0.25, 14.32, 21.0], [-2.44, 6.93, 21.0], [1.09, 9.96, 21.48], [-1.09, 6.27, 21.8], [-0.25, 3.23, 22.28], [2.44, 10.63, 22.28], [-1.09, 4.79, 22.72], [3.28, 8.42, 22.76], [-3.28, 6.38, 23.34], [1.09, 10.02, 23.33], [0.26, 11.57, 23.76], [-2.44, 4.17, 23.76], [1.09, 8.58, 24.29], [-1.09, 4.87, 24.49], [-0.25, 0.47, 25.03], [2.44, 7.88, 25.05], [-1.08, 6.32, 25.39], [-1.08, 2.71, 25.36], [1.1, 12.08, 26.38], [1.09, 8.44, 26.15], [0.26, 14.26, 26.43], [-2.45, 6.87, 26.43], [1.1, 9.78, 27.24], [-1.1, 6.21, 27.22], [-0.26, 3.22, 27.54], [-1.88, 3.18, 27.6], [-1.1, 4.6, 27.66], [3.53, 8.43, 27.96], [3.3, 5.98, 53.06], [3.3, 8.35, 51.57], [0.98, 12.22, 51.56], [1.23, 4.84, 51.56], [-1.08, 8.46, 52.04], [1.24, 2.21, 50.87], [-1.09, 6.12, 50.87], [3.29, 6.0, 50.22], [0.97, 9.59, 50.87], [1.11, 2.26, 48.17], [-1.08, 5.95, 48.18], [3.3, 5.96, 47.73], [1.12, 9.65, 48.17], [-1.08, 10.86, 47.22], [1.11, 7.16, 47.22], [-3.26, 7.16, 47.22], [-1.08, 3.46, 47.22], [-1.08, 10.88, 44.58], [1.11, 7.18, 44.58], [-3.26, 7.18, 44.58], [-1.08, 3.49, 44.58], [1.11, 12.09, 43.71], [3.3, 8.39, 43.71], [-1.08, 8.39, 43.71], [1.11, 4.7, 43.71], [1.11, 12.11, 41.07], [3.3, 8.41, 41.07], [-1.08, 8.41, 41.07], [1.11, 4.72, 41.07], [-1.08, 5.93, 40.2], [1.11, 2.23, 40.2], [1.11, 9.63, 40.2], [3.3, 5.93, 40.2], [-1.08, 5.95, 37.57], [1.11, 2.25, 37.57], [1.11, 9.65, 37.57], [3.3, 5.95, 37.57], [1.11, 7.16, 36.7], [-1.08, 10.86, 36.7], [-1.08, 3.46, 36.7], [-3.26, 7.16, 36.7], [1.12, 7.14, 34.04], [-1.09, 10.84, 34.07], [-1.06, 3.45, 34.07], [-3.26, 7.16, 34.06], [3.31, 8.37, 33.19], [1.11, 12.04, 33.28], [1.12, 4.66, 33.13], [-1.07, 8.37, 33.19], [3.47, 8.4, 30.55], [1.11, 12.07, 30.66], [1.11, 4.2, 30.55], [-1.26, 8.41, 30.54], [-0.91, 5.81, 30.05], [3.13, 5.81, 30.06], [1.11, 9.52, 29.96]], "relaxed_positions_A": [[1.1, 6.39, 7.42], [1.09, 2.84, 7.42], [0.28, 4.25, 7.45], [1.9, 4.25, 7.45], [-3.28, 8.63, 7.91], [-1.1, 12.44, 7.88], [-0.26, 7.94, 8.67], [-1.93, 7.94, 8.67], [3.28, 6.38, 8.96], [-1.1, 10.11, 8.64], [1.1, 4.65, 9.72], [-3.28, 8.48, 9.74], [0.25, 6.91, 10.04], [1.93, 6.91, 10.04], [1.09, 2.53, 10.6], [3.28, 6.22, 10.82], [-0.26, 10.62, 11.33], [-1.93, 10.62, 11.33], [-1.09, 12.18, 11.79], [-1.09, 8.42, 11.83], [1.09, 6.37, 12.32], [1.09, 2.6, 12.36], [0.25, 4.16, 12.8], [1.93, 4.16, 12.8], [-3.28, 8.52, 13.28], [-1.09, 12.22, 13.6], [-0.25, 7.86, 14.08], [-1.93, 7.86, 14.08], [3.28, 6.3, 14.52], [-1.09, 10.06, 14.56], [1.09, 4.72, 15.05], [-3.28, 8.49, 15.09], [0.25, 6.93, 15.54], [1.93, 6.93, 15.54], [1.09, 2.57, 16.01], [3.28, 6.27, 16.33], [-0.25, 10.63, 16.81], [-1.93, 10.63, 16.81], [-1.09, 12.18, 17.25], [-1.09, 8.42, 17.3], [1.09, 6.37, 17.78], [1.09, 2.6, 17.83], [0.25, 4.16, 18.27], [1.93, 4.16, 18.27], [-3.28, 8.52, 18.75], [-1.09, 12.22, 19.07], [-0.25, 7.86, 19.54], [-1.93, 7.86, 19.54], [3.28, 6.3, 19.99], [-1.09, 10.06, 20.03], [1.09, 4.72, 20.52], [-3.28, 8.49, 20.56], [0.25, 6.93, 21.0], [1.93, 6.93, 21.0], [1.09, 2.57, 21.48], [3.28, 6.27, 21.8], [-0.25, 10.63, 22.28], [-1.93, 10.63, 22.28], [-1.09, 12.18, 22.72], [-1.09, 8.42, 22.76], [1.09, 6.34, 23.38], [1.09, 2.61, 23.3], [0.26, 4.16, 23.73], [1.93, 4.16, 23.73], [-3.28, 8.56, 24.26], [-1.11, 12.25, 24.49], [-0.25, 7.88, 25.06], [-1.93, 7.87, 25.04], [3.26, 6.3, 25.39], [-0.84, 10.16, 25.39], [1.1, 4.7, 26.38], [-3.28, 8.39, 26.08], [0.26, 6.91, 26.46], [1.93, 6.91, 26.46], [1.1, 2.35, 27.09], [3.28, 6.18, 27.21], [-0.34, 10.51, 27.72], [-1.92, 10.52, 27.52], [-1.16, 11.94, 27.65], [-1.3, 8.37, 27.94], [-3.28, 6.39, 7.42], [1.09, 10.24, 7.42], [0.28, 11.64, 7.45], [-2.47, 4.25, 7.45], [1.09, 8.63, 7.91], [-1.1, 5.04, 7.88], [-0.26, 0.55, 8.67], [2.45, 7.94, 8.67], [-1.1, 6.38, 8.96], [-1.1, 2.72, 8.64], [1.1, 12.04, 9.72], [1.09, 8.48, 9.74], [0.25, 14.3, 10.04], [-2.44, 6.91, 10.04], [1.09, 9.92, 10.6], [-1.1, 6.22, 10.82], [-0.26, 3.22, 11.33], [2.45, 10.62, 11.33], [-1.09, 4.79, 11.79], [3.28, 8.42, 11.83], [-3.28, 6.37, 12.32], [1.09, 10.0, 12.36], [0.25, 11.55, 12.8], [-2.44, 4.16, 12.8], [1.09, 8.52, 13.28], [-1.09, 4.82, 13.6], [-0.25, 0.46, 14.08], [2.44, 7.86, 14.08], [-1.09, 6.3, 14.52], [-1.09, 2.67, 14.56], [1.09, 12.12, 15.05], [1.09, 8.49, 15.09], [0.25, 14.32, 15.54], [-2.44, 6.93, 15.54], [1.09, 9.96, 16.01], [-1.09, 6.27, 16.33], [-0.25, 3.23, 16.81], [2.44, 10.63, 16.81], [-1.09, 4.79, 17.25], [3.28, 8.42, 17.3], [-3.28, 6.37, 17.78], [1.09, 10.0, 17.83], [0.25, 11.55, 18.27], [-2.44, 4.16, 18.27], [1.09, 8.52, 18.75], [-1.09, 4.82, 19.07], [-0.25, 0.46, 19.54], [2.44, 7.86, 19.54], [-1.09, 6.3, 19.99], [-1.09, 2.67, 20.03], [1.09, 12.12, 20.52], [1.09, 8.49, 20.56], [0.25, 14.32, 21.0], [-2.44, 6.93, 21.0], [1.09, 9.96, 21.48], [-1.09, 6.27, 21.8], [-0.25, 3.23, 22.28], [2.44, 10.63, 22.28], [-1.09, 4.79, 22.72], [3.28, 8.42, 22.76], [-3.28, 6.34, 23.45], [1.09, 10.03, 23.31], [0.25, 11.58, 23.73], [-2.44, 4.19, 23.73], [1.1, 8.58, 24.28], [-1.08, 4.85, 24.49], [-0.25, 0.47, 25.04], [2.44, 7.88, 25.06], [-1.06, 6.3, 25.39], [-1.34, 2.76, 25.39], [1.1, 12.41, 27.74], [1.1, 8.47, 26.14], [0.26, 14.21, 26.39], [-2.45, 6.81, 26.39], [1.1, 9.8, 27.34], [-1.09, 6.18, 27.21], [-0.26, 3.13, 27.52], [-1.84, 3.12, 27.71], [-1.02, 4.55, 27.65], [3.5, 8.37, 27.93], [3.3, 6.02, 53.08], [3.29, 8.38, 51.59], [0.97, 12.26, 51.57], [1.23, 4.87, 51.58], [-1.09, 8.49, 52.05], [1.24, 2.25, 50.89], [-1.09, 6.16, 50.89], [3.29, 6.03, 50.23], [0.97, 9.63, 50.89], [1.1, 2.3, 48.19], [-1.08, 5.98, 48.19], [3.3, 6.0, 47.74], [1.11, 9.69, 48.19], [-1.08, 10.89, 47.23], [1.11, 7.2, 47.23], [-3.27, 7.2, 47.23], [-1.08, 3.5, 47.23], [-1.08, 10.92, 44.6], [1.11, 7.22, 44.6], [-3.27, 7.22, 44.6], [-1.08, 3.52, 44.6], [1.11, 12.13, 43.73], [3.3, 8.43, 43.73], [-1.08, 8.43, 43.73], [1.11, 4.73, 43.73], [1.11, 12.15, 41.09], [3.3, 8.45, 41.09], [-1.08, 8.45, 41.09], [1.11, 4.75, 41.09], [-1.08, 5.97, 40.22], [1.11, 2.27, 40.22], [1.11, 9.66, 40.22], [3.3, 5.97, 40.22], [-1.08, 5.99, 37.58], [1.11, 2.29, 37.58], [1.11, 9.68, 37.58], [3.3, 5.99, 37.58], [1.11, 7.2, 36.71], [-1.08, 10.89, 36.71], [-1.08, 3.5, 36.71], [-3.27, 7.2, 36.71], [1.11, 7.12, 34.06], [-1.08, 10.87, 34.07], [-1.08, 3.47, 34.07], [-3.27, 7.2, 34.08], [3.27, 8.38, 33.22], [1.11, 12.1, 33.26], [1.11, 4.64, 33.1], [-1.06, 8.37, 33.22], [3.46, 8.45, 30.57], [1.1, 12.18, 30.6], [1.11, 4.14, 30.49], [-1.25, 8.45, 30.57], [-0.81, 5.88, 30.11], [3.02, 5.88, 30.12], [1.1, 9.57, 30.04]], "largest_force_eV_per_A": 0.036}, "notes_on_the_results": {"warnings": ["The slab of MgB₄ carries a field, by which its levels are put 0.26 eV higher at the interface than in its middle. The values are less sure for that.", "Alone, the slab of MgB₄ has states deep in its gap, as a face that isn't fully reconstructed does. Its bare levels, the dipole and the work may therefore be far from a real surface's, and so may the line-up where the crystals hardly bond.", "InAs's bare levels, and so the dipole, are those of its partly filled plane, and may be far from a real surface's. So may the line-up, where the crystals hardly bond.", "In r²SCAN's narrower gaps the two crystals' bands overlap, so charge that passes between them may make the offsets too small.", "The joined cell has rearranged, moving an atom of Mg in MgB₄ by 1.8 Å, and another search could end elsewhere.", "Alone, the slab of MgB₄ has rearranged, moving an atom of Mg by 1.4 Å, much as in the joined cell. Its bare levels are that slab's, and the work is measured against it.", "The comparison with measurements had no search of the whole zone, and took every spin–orbit shift from r²SCAN, so it doesn't test how the edges of InAs are found here."], "why_null": "Values of bare_ionisation_energy_eV and bare_electron_affinity_eV that aren't known to be sound are left out."}, "run_times": ["structure search with the learned potential PET-MAD and D3 (216 atoms): 443 s on 16 vCPUs (Intel Xeon).", "r²SCAN+rVV10 potentials and edges of a bulk crystal in our DFT code, 2 runs (2 to 20 atoms): 4 s each on 16 vCPUs (AMD EPYC).", "HSE06 band edges of a bulk crystal in our DFT code, 2 runs (2 to 20 atoms): 6 s each on 16 vCPUs (AMD EPYC).", "r²SCAN+rVV10 relaxation of a slab in our DFT code, 5 runs (56 to 216 atoms): 58 to 530 s each on 16 vCPUs (AMD EPYC).", "r²SCAN+rVV10 single point of a slab in our DFT code, 5 runs (56 to 216 atoms): 84 to 600 s each on 16 vCPUs (AMD EPYC, Intel Xeon).", "HSE06 band edges of MgB₄, at listed points and over the zone, in our DFT code (20 atoms): 13 s on 16 vCPUs (AMD EPYC).", "HSE06 band edges of InAs, at listed points and over the zone, in our DFT code (2 atoms): 9 s on 16 vCPUs (AMD EPYC).", "HSE06 band edges of InAs over the zone, without and with spin–orbit coupling, each started from r²SCAN, in our DFT code (2 atoms): 99 s on 16 vCPUs (Intel Xeon)."]}